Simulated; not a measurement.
{"formula": "ScMo6S8", "space_group": "P1", "property": "Bader charges", "method": {"name": "r²SCAN, with Bader's analysis of the density", "program": "our DFT code", "known_error": "In our tests on over 100 crystals, our DFT code's and VASP's mean charges of an element differed by 0.01 e in the median, and by about 0.3 e at most, in perchlorates, where our DFT code's match a calculation with all the electrons."}, "notes": ["Sites are numbered by element in the order of the structure's list, and are given only where an element's atoms differ by 0.05 e or more.", "A Bader charge is not an oxidation state: in a salt it's usually smaller, and in an alloy it also counts how the atoms share the space.", "Our own script averages the atoms' charges, and gives any maximum of the density on a bond between two like atoms of a non-metal or metalloid to those atoms.", "Electrons between the atoms, as in an electride, count as an atom's unless the density has a maximum there."], "caution": "The crystal's structure or ground state is in some doubt; see the notes after the results.", "values": {"mean_charges_e": {"Sc": 1.84, "Mo": 1.0, "S": -0.98}, "charges_of_unlike_sites_e": {"Mo1": 1.01, "Mo2": 1.02, "Mo3": 1.02, "Mo4": 0.97, "Mo5": 0.97, "Mo6": 0.99, "S1": -1.03, "S2": -0.89, "S3": -1.0, "S4": -0.87, "S5": -0.93, "S6": -1.04, "S7": -1.06, "S8": -0.99}, "mean_basin_volumes_Å3": {"Sc": 11.5, "Mo": 13.2, "S": 23.4}}, "structure": {"cell": {"a": 6.52, "b": 6.529, "c": 6.601, "alpha": 90.72, "beta": 96.55, "gamma": 95.71}, "sites": [["Sc", "1a", 0, 0, 0], ["Mo", "1a", 0.3768, 0.5394, 0.3105], ["Mo", "1a", 0.5535, 0.2193, 0.4597], ["Mo", "1a", 0.6063, 0.5797, 0.6779], ["Mo", "1a", 0.6907, 0.4073, 0.1355], ["Mo", "1a", 0.7394, 0.7634, 0.3541], ["Mo", "1a", 0.9227, 0.4473, 0.5042], ["S", "1a", 0.0153, 0.63, 0.1763], ["S", "1a", 0.2847, 0.3625, 0.6252], ["S", "1a", 0.3479, 0.2053, 0.1214], ["S", "1a", 0.4328, 0.8517, 0.5176], ["S", "1a", 0.5279, 0.7176, 0.0229], ["S", "1a", 0.7789, 0.2582, 0.7881], ["S", "1a", 0.8701, 0.1319, 0.3066], ["S", "1a", 0.9526, 0.7774, 0.6832]], "relaxed_in": "r²SCAN", "starting_structure": "a guess, made by putting other elements into another crystal's structure, and relaxing or resizing it with learned potentials"}, "ground_state": {"method": "r²SCAN", "program": "our DFT code", "energy_above_hull_meV_per_atom": 0, "magnetic_order": "none"}, "notes_on_the_results": {"notes": ["The remaining notes are on the crystal's structure and ground state.", "Learned potentials relaxed some other structures of this formula and put them higher, and DFT didn't calculate them, so one may still be lower.", "The ground state's Fermi level lies about 0.2 eV below a gap of about 0.9 eV, with 1 hole between them for every 15 atoms."]}, "run_times": {"this_property": ["Our DFT code, r²SCAN single point with Bader charges (15 atoms, 336 k-points): 45 s on 16 vCPUs (AMD EPYC)."]}}